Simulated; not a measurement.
{"formula": "Mg3TiPt4", "space_group": "Pmma", "property": "plasma frequency and Fermi velocity", "method": {"name": "r²SCAN", "program": "The DFT code and BoltzTraP2 26.3.1", "known_error": "In our tests on 28 metals, its plasma frequencies missed the measured ones by 13% in the median and were mostly too high, most of all in the magnets Fe and FeSn, at 1.7 and 2.6 times the measured."}, "notes": ["BoltzTraP2 interpolated the bands from 990 irreducible k-points. The sums over the Fermi surface are at 300 K, without spin–orbit coupling. The plasma frequency is Drude's, unscreened. All electrons are taken to have one mean free path λ, which isn't calculated. Correlations that make electrons heavier are left out."], "caution": "The crystal's structure or ground state is in some doubt; see the notes after the results.", "structure": {"cell": {"a": 9.153, "b": 5.851, "c": 4.634}, "sites": [["Mg", "2a", 0, 0, 0], ["Mg", "2e", 0.25, 0, 0.4342], ["Mg", "2f", 0.25, 0.5, 0.4371], ["Ti", "2b", 0, 0.5, 0], ["Pt", "4h", 0, 0.2528, 0.5], ["Pt", "4k", 0.25, 0.2526, 0.9285]], "relaxed_in": "r²SCAN", "starting_structure": "a guess, made by putting other elements into another crystal's structure, and relaxing or resizing it with learned potentials"}, "values": {"plasma_frequency_eV": 4.3, "rms_fermi_velocity_1e5_m_per_s": 5.51, "resistivity_times_mean_free_path_1e-16_ohm_m2": 15.8, "lowest_plasma_frequency_eV": 3.44, "highest_plasma_frequency_eV": 4.83, "resistivity_times_mean_free_path_along_best_axis_1e-16_ohm_m2": 12.4, "resistivity_times_mean_free_path_along_worst_axis_1e-16_ohm_m2": 24.8}, "ground_state": {"method": "r²SCAN", "program": "dft", "energy_above_hull_meV_per_atom": 5, "magnetic_order": "none"}, "notes_on_the_results": {"notes": ["The plasma frequency is 4.83 eV along a, 4.49 along c and 3.44 along b, with a root mean square of 4.30. On their own k-mesh, these sums have 0.36 states per eV and atom at the Fermi level.", "The resistivity times λ is 12.4 × 10⁻¹⁶ Ω m² along a, 14.6 along c and 24.8 along b, with a harmonic mean of 15.8.", "The remaining notes are on the crystal's structure and ground state.", "Learned potentials relaxed some other structures of this formula and put them higher, and DFT didn't calculate them, so one may still be lower."]}, "run_times": {"this_property": ["r²SCAN single point with band energies, 8 runs (16 atoms, 180 k-points): from 22 s (bands at 150 k-points) to 52 s (bands at 320 k-points) on 16 vCPUs (Intel Xeon), summing to 4.7 min.", "BoltzTraP2, band interpolation and Boltzmann transport, 4 runs (16 atoms, 8 bands): from 5 s (150 irreducible k-points) to 11 s (990 irreducible k-points) on 4 vCPUs (AMD EPYC), summing to 28 s.", "Together these used 77 vCPU-minutes."]}}